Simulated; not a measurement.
{"formula": "Y2Sc2Si2O", "space_group": "I4/mmm", "property": "magnetic ground state among collinear orders", "method": {"name": "r²SCAN", "program": "dft", "known_error": "On metals with no moment on V to Ni or in an f shell in our tests, it told rightly whether a magnet has a net moment or is an antiferromagnet in 4 of 7, gave moments to 7 of 18 that have no magnetic order, and made weak magnets' moments several times too large. Its competing phases and elements may have used one too. Put on one zero, their energies agreed within 0.13 meV per atom in nine of ten, but about one magnetic run in fifty ended in another state."}, "notes": ["The moments are spins alone, and a site's is that within a sphere whose radius is about 0.4 of its atom's shortest bond.", "The polarisation is averaged over about 0.1 eV.", "r²SCAN can give a metal moments that are too large, or that the real one lacks, and can choose the wrong order."], "caution": "Some of these results are doubtful; see the notes after them.", "structure": {"cell": {"a": 4.211, "c": 15.444}, "sites": [["Y", "4e", 0, 0, 0.1741], ["Sc", "4c", 0, 0.5, 0], ["Si", "4e", 0, 0, 0.3708], ["O", "2a", 0, 0, 0]], "relaxed_in": "r²SCAN", "starting_structure": "a guess, made by putting other elements into another crystal's structure, and relaxing or resizing it with learned potentials"}, "values": {"magnetic_order": "ferromagnetic", "kind_of_order_is_decided_in_this_method": true, "net_moment_μB_per_formula_unit": 1.61, "magnetisation_T": 0.14, "site_moments_μB": {"Y": 0.17, "Sc": 0.13, "Si": -0.04}, "spin_polarisation_at_fermi_level_percent": 26, "list_of_orders": [{"order": "parallel spins", "energy_meV_per_magnetic_atom": 0}, {"order": "parallel spins on Y with the smaller Y opposed (0.2 μB on only half of the Y)", "energy_meV_per_magnetic_atom": 11.4}, {"order": "no moments", "energy_meV_per_magnetic_atom": 26}]}, "ground_state": {"method": "r²SCAN", "program": "dft", "energy_above_hull_meV_per_atom": 0}, "notes_on_the_results": {"notes": ["By their coarse meshes of k-points, the list's energies can be several meV off.", "The pairs that O bridges at over 140° are Sc–O–Sc at 4.21 Å (180°); and Y–O–Y at 5.38 Å (180°).", "This is the lowest state found from ten collinear starts. The list's distances and energies, per Y or Sc atom, are from rougher runs with fewer k-points, on the structure relaxed from parallel spins. With the two compared states relaxed and with the full k-points, the best other state lies 24 meV per Y or Sc atom higher."]}}